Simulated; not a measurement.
{"formula": "NaSr3PdO6", "space_group": "R-3c", "property": "band gap", "method": {"name": "HSE06, without phonons or spin–orbit coupling", "program": "The DFT code, with its own PAW data", "known_error": "We have no test on such magnets, and in our tests on 44 magnetic insulators of 3d metals HSE06 missed the measured gap by 0.7 eV on average."}, "notes": ["The remaining notes are on the crystal's structure and ground state.", "Without a U, r²SCAN can turn an insulating oxide or halide with moments into a metal.", "r²SCAN can give a metal moments that are too large, or that the real one lacks, and can choose the wrong order."], "caution": "Some of these results are doubtful; see the notes after them.", "values": {"band_gap_eV": 0.38, "gap_type": null, "least_direct_gap_eV": null, "sizes_of_the_largest_moments_within_atomic_spheres_μB": {"Pd": 0.37, "O": 0.15}}, "structure": {"cell": {"a": 9.581, "c": 11.572}, "sites": [["Na", "6a", 0, 0, 0.25], ["Sr", "18e", 0.3613, 0, 0.25], ["Pd", "6b", 0, 0, 0], ["O", "36f", 0.0229, 0.1804, 0.3993]], "relaxed_in": "r²SCAN", "starting_structure": "a guess, made by putting other elements into another crystal's structure, and relaxing or resizing it with learned potentials"}, "ground_state": {"method": "r²SCAN", "program": "dft", "energy_above_hull_meV_per_atom": 0, "band_gap_eV": 0.0, "magnetic_order": "ferromagnetic"}, "notes_on_the_results": {"notes": ["By itself the majority spin has a gap of 3.59 eV, and the minority spin one of 0.38.", "The band edges were sought over the whole zone, but the least direct gap wasn't.", "HSE06's state is the lowest that the DFT code found in a search among other orbitals, spin states and valences, in the ground state's cell and magnetic order.", "It lies 5.1 meV per atom below the state that HSE06 reaches without a search, which has no gap.", "Its electrons have less symmetry than the structure, which wasn't relaxed in that state.", "A distortion would probably widen the gap.", "The search can miss a lower state, and doesn't try orders of the charges or orbitals that need a larger cell.", "The gap is from a k-mesh of 54 points, and changes by under 1% on one of 128.", "HSE06 can hold up moments and open a false gap in a compound of a 4d or 5d metal that is really a metal, as many ruthenates and molybdates are.", "The remaining notes are on the crystal's structure and ground state.", "The Pd ions lie on a symmetry axis and, by a rough count from the net moment, may have their d level partly filled. Uniform strains that split it led to no clearly lower state, but no run started from a Jahn–Teller distortion that alternates from ion to ion. So r²SCAN could have missed a gap that needs such a distortion, or an order of the orbitals or charges.", "The ground state's Fermi level lies about 0.2 eV below a gap of about 2.1 eV, with 2 holes between them for every 22 atoms."]}, "run_times": {"this_property": ["HSE06 single point (22 atoms, 54 k-points, spin-polarised): 85 s on 16 vCPUs (Intel Xeon).", "HSE06 search for a lower state of the electrons (22 atoms, 54 k-points, spin-polarised): 70 min on 16 vCPUs (Intel Xeon).", "HSE06 single point with a search for the band edges (22 atoms, 54 k-points, spin-polarised): 1.9 min on 16 vCPUs (Intel Xeon).", "HSE06 single point with a search for the band edges, on a denser k-mesh (22 atoms, 128 k-points, spin-polarised): 6.4 min on 16 vCPUs (Intel Xeon).", "Together these used 21 vCPU-hours."]}}